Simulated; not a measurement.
{"series": "Adsorption of ethyl compounds, EtX, on a free sheet of graphene", "what_changes": "the head group X", "about": "These values are gathered from the members' own records, and the series may have further members that aren't given here. A pair of members is compared in the methods that have both. The methods disagree on it if two put it in opposite orders, each by more than any stated margin, and it's otherwise too close to tell if one is within that margin. Signs are counted likewise. A percentage is null where the mean size is within the margin. Agreement between methods doesn't show that they're right.", "quantities": [{"quantity": "adsorption energy, in eV", "methods_and_checks": ["Plane-wave PAW DFT, with one adsorbate in a periodic slab's cell. A learned potential proposed the poses, r²SCAN+rVV10 relaxed the best, and the other functionals took its lowest structure, which they relaxed again on metals and left as it was elsewhere, so another form may be lower in them. Each value is for the lowest structure found in which the adsorbate stays whole, counted from the clean slab and the free adsorbate, and is negative for binding. A member that reacted in every start, or in effect in its lowest structure, is missing. Reactions weren't searched for and no barrier was calculated, so a member with no remark on a lower product may be only metastable too. Members can also differ in their cell, as each one's coverage shows, and unlike surfaces in their slab's thickness and in how fully they're ended."], "members": [{"member": "C2H6", "note": "0.8 per nm²; no bond to the surface", "r²SCAN+rVV10": -0.2, "rev-vdW-DF2": -0.2, "RPBE-D3": -0.22}, {"member": "EtOH", "note": "0.8 per nm²; no bond to the surface", "r²SCAN+rVV10": -0.29, "rev-vdW-DF2": -0.26, "RPBE-D3": -0.3}, {"member": "EtSH", "note": "0.8 per nm²; no bond to the surface; its class is unchecked against measurements", "r²SCAN+rVV10": -0.32, "rev-vdW-DF2": -0.31, "RPBE-D3": -0.34}], "agreement": {"margin": 0.05, "all methods": {"on_each_member's_sign": {"agree": 3, "disagree": 0}, "on_each_pair's_order": {"agree": 2, "disagree": 0, "too_close_to_tell": 1}}, "rev-vdW-DF2 against r²SCAN+rVV10": {"on_each_member's_sign": {"agree": 3, "disagree": 0}, "on_each_pair's_order": {"agree": 2, "disagree": 0, "too_close_to_tell": 1}, "mean_difference": 0.0133, "mean_absolute_difference_as_percent_of_the_mean_size": 4.9, "mean_absolute_difference_in_changes_between_members_as_percent_of_their_mean_size": 25.0}, "RPBE-D3 against r²SCAN+rVV10": {"on_each_member's_sign": {"agree": 3, "disagree": 0}, "on_each_pair's_order": {"agree": 2, "disagree": 0, "too_close_to_tell": 1}, "mean_difference": -0.0167, "mean_absolute_difference_as_percent_of_the_mean_size": 6.2, "mean_absolute_difference_in_changes_between_members_as_percent_of_their_mean_size": 8.3}}}]}